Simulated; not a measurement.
{"formula": "BaW2O4(PO4)2", "space_group": "P2_1/c", "property": "effective masses", "method": {"name": "r²SCAN without spin–orbit coupling or phonons, as the bare bands' conductivity masses, averaged over each edge's carriers at 300 K", "program": "The DFT code and BoltzTraP2 26.3.1"}, "notes": ["A carrier's mass is the harmonic mean over directions.", "The distance to the next band is the least at one k-point, among the states within 0.1 eV of the edge.", "Spin–orbit coupling on its heavy atoms can change the masses markedly.", "Coordinates of k are in the reciprocal axes of the conventional cell.", "The remaining notes are on the crystal's structure and ground state.", "In a wide-gap oxide of Ti, V, Nb, Ta, Mo or W, the gap in r²SCAN is typically 0 to 15% below the measured edge of absorption, by our tests."], "caution": "Some of these results are doubtful; see the notes after them.", "structure": {"cell": {"a": 6.377, "b": 7.195, "c": 10.09, "beta": 94.71}, "sites": [["Ba", "2a", 0, 0, 0], ["W", "4e", 0.2678, 0.0298, 0.6739], ["P", "4e", 0.2384, 0.058, 0.3459], ["O", "4e", 0.0458, 0.5722, 0.8197], ["O", "4e", 0.2242, 0.1635, 0.4762], ["O", "4e", 0.2295, 0.686, 0.1006], ["O", "4e", 0.2471, 0.183, 0.2237], ["O", "4e", 0.3083, 0.5279, 0.3398], ["O", "4e", 0.4365, 0.567, 0.855]], "relaxed_in": "r²SCAN", "starting_structure": "a guess, made by putting other elements into another crystal's structure, and relaxing or resizing it with learned potentials"}, "values": {"electron_mass_mₑ": 5.9, "electron_masses_by_direction_mₑ": {"at 27° from [10−1]": 2.7, "along [101]": 11, "along b": 22}, "electron_density_of_states_mass_mₑ": 12, "effective_density_of_conduction_states_at_300_K_per_cm3": 1e+21, "conduction_bottom_at": "near k = (0.38, 0.23, −0.22)", "distance_to_the_next_conduction_band_eV": 0.0, "hole_mass_mₑ": 15, "hole_masses_by_direction_mₑ": {"along b": 11, "at 19° from the normal to the bc plane": 14, "at 19° from c": 23}, "hole_density_of_states_mass_mₑ": 17, "effective_density_of_valence_states_at_300_K_per_cm3": 1.7e+21, "valence_top_at": "zone-boundary point k = (0, 0.5, 0)", "distance_to_the_next_valence_band_eV": 0.0}, "ground_state": {"method": "r²SCAN", "program": "dft", "energy_above_hull_meV_per_atom": 0, "magnetic_order": "none"}, "notes_on_the_results": {"notes": ["Two bands meet at the valence top, to within 5 meV."], "on_the_method": {"known_error": "We have no test on bands as narrow as its electrons' and holes', whose masses depend strongly on the functional, and whose real carriers often hop as small polarons."}}, "run_times": {"this_property": ["r²SCAN single point with band energies, 5 runs (34 atoms, 24 k-points): from 14 s (bands at 40 k-points) to 56 s (bands at 320 k-points) on 16 vCPUs (AMD EPYC), summing to 3.2 min.", "r²SCAN single point with band energies (34 atoms, 24 k-points, bands at 2 k-points): 18 s on 4 vCPUs (AMD EPYC).", "BoltzTraP2, band interpolation and Boltzmann transport (34 atoms, 16 bands, 536 irreducible k-points): 10 s on 4 vCPUs (AMD EPYC).", "Together these used 53 vCPU-minutes."]}}